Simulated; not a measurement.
{"series": "Adsorption of RuCp2 on monoclinic HfO₂(001)", "what_changes": "how the surface is ended", "about": "These values are gathered from the members' own records, and the series may have further members that aren't given here. A pair of members is compared in the methods that have both. The methods disagree on it if two put it in opposite orders, each by more than any stated margin, and it's otherwise too close to tell if one is within that margin. Signs are counted likewise. A percentage is null where the mean size is within the margin. Agreement between methods doesn't show that they're right.", "quantities": [{"quantity": "adsorption energy, in eV", "methods_and_checks": ["Plane-wave PAW DFT, with one adsorbate in a periodic slab's cell. A learned potential proposed the poses, r²SCAN+rVV10 relaxed the best, and the other functionals took its lowest structure, which they relaxed again on metals and left as it was elsewhere, so another form may be lower in them. Each value is for the lowest structure found in which the adsorbate stays whole, counted from the clean slab and the free adsorbate, and is negative for binding. A member that reacted in every start, or in effect in its lowest structure, is missing. Reactions weren't searched for and no barrier was calculated, so a member with no remark on a lower product may be only metastable too. Members can also differ in their cell, as each one's coverage shows, and unlike surfaces in their slab's thickness and in how fully they're ended."], "members": [{"member": "bare monoclinic HfO₂(001)", "note": "0.9 per nm²; C bonded to the surface's Hf at 2.59 Å, with 1 Hf–O bond of the slab opened; counted from a metastable form of the clean slab; its class is unchecked against measurements", "r²SCAN+rVV10": -1.31, "rev-vdW-DF2": -0.96, "RPBE-D3": -0.89, "HSE06-D3": -1.43, "ωB97M-V": -1.26}, {"member": "fluorinated monoclinic HfO₂(001), with 7.6 bridging F per nm²", "note": "0.9 per nm²; C bonded to the surface's Hf at 2.81 Å; counted from a metastable form of the clean slab; its class is unchecked against measurements", "r²SCAN+rVV10": -0.77, "rev-vdW-DF2": -0.57, "RPBE-D3": -0.58, "HSE06-D3": -0.84, "ωB97M-V": -0.81}, {"member": "aminated monoclinic HfO₂(001), with 3.8 bridging NH₂ and 3.8 bridging OH per nm²", "note": "0.9 per nm²; no bond to the surface; counted from a metastable form of the clean slab; its class is unchecked against measurements", "r²SCAN+rVV10": -0.7, "rev-vdW-DF2": -0.53, "RPBE-D3": -0.7, "HSE06-D3": -0.84, "ωB97M-V": -0.78}, {"member": "hydroxylated monoclinic HfO₂(001), with 7.6 bridging OH per nm²", "note": "0.9 per nm²; no bond to the surface; its class is unchecked against measurements", "r²SCAN+rVV10": -0.75, "rev-vdW-DF2": -0.6, "RPBE-D3": -0.74, "HSE06-D3": -0.88, "ωB97M-V": -0.81}], "agreement": {"margin": 0.05, "all methods": {"on_each_member's_sign": {"agree": 4, "disagree": 0}, "on_each_pair's_order": {"agree": 3, "disagree": 1, "too_close_to_tell": 2}}, "rev-vdW-DF2 against r²SCAN+rVV10": {"on_each_member's_sign": {"agree": 4, "disagree": 0}, "on_each_pair's_order": {"agree": 3, "disagree": 0, "too_close_to_tell": 3}, "mean_difference": 0.218, "mean_absolute_difference_as_percent_of_the_mean_size": 24.6, "mean_absolute_difference_in_changes_between_members_as_percent_of_their_mean_size": 34.1}, "RPBE-D3 against r²SCAN+rVV10": {"on_each_member's_sign": {"agree": 4, "disagree": 0}, "on_each_pair's_order": {"agree": 3, "disagree": 1, "too_close_to_tell": 2}, "mean_difference": 0.155, "mean_absolute_difference_as_percent_of_the_mean_size": 17.6, "mean_absolute_difference_in_changes_between_members_as_percent_of_their_mean_size": 77.8}, "HSE06-D3 against r²SCAN+rVV10": {"on_each_member's_sign": {"agree": 4, "disagree": 0}, "on_each_pair's_order": {"agree": 3, "disagree": 0, "too_close_to_tell": 3}, "mean_difference": -0.115, "mean_absolute_difference_as_percent_of_the_mean_size": 13.0, "mean_absolute_difference_in_changes_between_members_as_percent_of_their_mean_size": 11.9}, "ωB97M-V against r²SCAN+rVV10": {"on_each_member's_sign": {"agree": 4, "disagree": 0}, "on_each_pair's_order": {"agree": 3, "disagree": 0, "too_close_to_tell": 3}, "mean_difference": -0.0325, "mean_absolute_difference_as_percent_of_the_mean_size": 6.5, "mean_absolute_difference_in_changes_between_members_as_percent_of_their_mean_size": 22.2}}}]}